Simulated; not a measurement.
{"property": "nucleation of a metal on a surface: a small cluster, flat against heaped", "metal": "Pd", "atoms": 4, "substrate": "hydroxylated α-Al₂O₃(0001), with 15.3 bridging OH per nm²", "series": ["Pd clusters on hydroxylated α-Al₂O₃(0001), with 15.3 bridging OH per nm², by the number of atoms", "Clusters of 4 atoms on hydroxylated α-Al₂O₃(0001), with 15.3 bridging OH per nm², by the metal", "Clusters of 4 Pd atoms, by the substrate"], "slab": "The slab was cut from the bulk crystal, with 4 Al–O₃–Al layers, of which the lowest is held. Each outer Al was replaced by three H. Its back is bare and relaxed. Its cell has 154 atoms.", "method": "Plane-wave PAW DFT, with a dipole correction, a 2×2 k-mesh and 0.03 eV of Gaussian smearing, from which the energies are extrapolated to none. r²SCAN+rVV10 (cutoff 570 eV) chose the structures. PBEsol (510 eV) and rev-vdW-DF2 (510 eV) relaxed those again wherever they give a value, with no wider search. All are on r²SCAN+rVV10's lattice. HSE06+D3(BJ) (510 eV) gives single points on r²SCAN+rVV10's structures. In the DFT code each final energy had a search for lower electronic states with collinear spins, which doesn't try every magnetic order. There is no spin–orbit, zero-point or thermal term, and no vibrations were calculated. The free atom is in each method's lowest state, which needn't be the real atom's.", "search": "The learned potentials PET-MAD-S v1.6.0 and PET-OMat-S v1.0.0 (with D3) and a third one relaxed 486 random, grown and altered starts, and any that split or came within 4.3 Å of its periodic image was dropped. r²SCAN+rVV10 at 450 eV on a 1×1 k-mesh shifted off Γ began to relax 18 of their low structures, and went on with 11, of which 3 had the full settings. A potential also chose some of the relaxations' steps, but every structure here ends on DFT's own forces (at most 0.06 eV/Å, or 0.08 in the other relaxed methods).", "definitions": "A cluster is heaped if an atom sits on top of others, or stands over 1.2 Å above one and clearly further from the slab, so an upright one counts. Any other is called flat, and can be tilted, puckered or even three-dimensional. Either may be a saddle. One under which a bond of the slab has parted counts apart, as reacted. Reactions, alloying and defects weren't searched for. But for their difference, the energies are of the lower of flat and heaped, and a positive binding is a gain.", "known_errors": "This method missed our own marks against measurements. In r²SCAN+rVV10, dimers' binding on metals had a median error of 47% (0.09 eV; always guessing the measured median gives 34%), too strong in 6 of 14, with the right sign in 10 of 11 changes over 0.1 eV. Lone atoms' binding, nearly all on metals, had a median error of 26% (0.53 eV; always guessing the measured median gives 15%), too strong in 21 of 26, with the right sign in 48 of 62 changes over 0.1 eV. Whether the flat cluster of six is the lower gave the observed wetting in 50 of 59 pairs, and wrongly said 'wets' in 9 and 'does not wet' in 0, while guessing that metals alone are wetted gets 50. No nitride, silica or passivated face was among these. A search of twice the effort from another seed, on 25 random pairs of this sort, ended over 0.1 eV lower for 8 of 129 structures and as much higher for 1 (by at most 1.2 eV, or 11% of that one's binding against free atoms). It found 6 forms that the first hadn't, and missed 3. With a denser mesh (and a metal one layer thicker) or a wider sheet, the binding per atom of 12 clusters of four against free atoms moved by at most 0.09 eV (2%). Heaped less flat moved by at most 0.11 eV (10% of its mean size), but for one case whose new search missed the lowest heap, by 2.0 eV.", "doubts": ["Bulk Pd is magnetic in r²SCAN+rVV10, which the real metal isn't.", "Some of these results are doubtful; see the notes after them."], "energies_eV": {"binding per atom, against lone adatoms": {"r²SCAN+rVV10": 1.07, "PBEsol": 1.08, "rev-vdW-DF2": 0.94, "HSE06+D3(BJ)": 0.8}, "binding of the last atom, against a lone adatom": {"r²SCAN+rVV10": 2.3, "PBEsol": 2.23, "rev-vdW-DF2": 1.98}, "energy per atom over the bulk metal": {"r²SCAN+rVV10": 1.99, "PBEsol": 2.03, "rev-vdW-DF2": 1.87}, "binding per atom, against free atoms": {"r²SCAN+rVV10": 2.45, "PBEsol": 2.41, "rev-vdW-DF2": 2.16, "HSE06+D3(BJ)": 1.9}, "binding against two clusters, of 2 and 2 atoms": {"r²SCAN+rVV10": 3.63, "PBEsol": 3.75, "rev-vdW-DF2": 3.44, "HSE06+D3(BJ)": 3.14}}, "agreement_on_the_sign": {"binding per atom, against lone adatoms": "all 4 methods agree"}, "changes_of_form": ["In PBEsol the flat cluster became heaped.", "Of the flat structures that r²SCAN+rVV10 followed, 8 became heaped. So the one that is given may be barely stable, or a saddle."], "structures_in_r²SCAN+rVV10": {"surface_cell_ang": [[12.58, 0.0], [-6.29, 10.89]], "flat": {"shape": "planar", "raised_atoms": 0, "distances_between_neighbours_ang": [2.47, 2.51, 2.53], "each_atom's_nearest_in_the_slab_ang": ["H 2.21, O 2.26, H 2.27", "H 2.23", "H 2.19", "H 2.31, O 2.37, H 2.65"], "heights_over_the_clean_slab's_highest_atom_but_H_ang": [2.14, 2.74, 2.88, 2.18], "largest_move_of_a_slab_atom_but_H_ang": 0.16, "bader_charge_e": 0.03, "atoms'_Hirshfeld_moments_muB": [0.5, 0.5, 0.5, 0.5], "moment_of_the_cell_muB": 2.0, "highest_filled_and_lowest_empty_level_on_the_mesh_from_the_vacuum_eV": [-4.82, -4.24], "binding_within_the_cluster_lifted_off_and_frozen_eV": 4.82, "binding_of_that_frozen_cluster_to_the_slab_eV": 2.34, "distance_to_its_periodic_image_ang": 6.7, "atoms_from_its_middle_ang": ["Pd 2.00 -2.32 -0.34", "Pd -0.19 -1.19 0.25", "Pd 0.18 1.25 0.39", "Pd -2.00 2.27 -0.30"], "nearest_slab_atoms_ang": ["H -0.49 1.21 -1.69", "H 0.92 -0.93 -1.67", "O 2.70 -2.90 -2.41", "H 0.29 -3.07 -1.63", "O -2.58 3.23 -2.39", "H 3.46 -2.28 -2.47", "H -1.74 3.71 -2.51", "H -3.20 0.32 -1.67", "O -0.72 1.23 -2.65", "O 1.02 -0.91 -2.65", "H -1.06 -0.71 -2.54", "H 0.42 3.39 -1.64", "O 0.13 -3.36 -2.54", "O -3.49 0.70 -2.51", "H 3.86 -0.10 -1.62", "Al -2.27 1.72 -3.42", "O -1.81 -1.34 -2.54", "O 1.78 1.70 -2.51", "O 0.14 3.72 -2.50"]}, "heaped": {"shape": "three-dimensional", "raised_atoms": 1, "distances_between_neighbours_ang": [2.51, 2.52, 2.52, 2.71, 2.72, 2.74], "each_atom's_nearest_in_the_slab_ang": ["H 2.21, O 2.38, H 2.44", "H 2.21, H 2.45, O 2.47, H 2.49", "H 2.05, H 2.35, O 2.40", "H 3.44"], "heights_over_the_clean_slab's_highest_atom_but_H_ang": [2.17, 2.22, 2.19, 4.16], "largest_move_of_a_slab_atom_but_H_ang": 0.26, "bader_charge_e": 0.01, "atoms'_Hirshfeld_moments_muB": [0.5, 0.5, 0.5, 0.5], "moment_of_the_cell_muB": 2.0, "highest_filled_and_lowest_empty_level_on_the_mesh_from_the_vacuum_eV": [-4.11, -3.44], "binding_within_the_cluster_lifted_off_and_frozen_eV": 7.47, "binding_of_that_frozen_cluster_to_the_slab_eV": 2.31, "distance_to_its_periodic_image_ang": 10.0, "atoms_from_its_middle_ang": ["Pd 0.49 1.49 -0.51", "Pd -1.54 -0.30 -0.47", "Pd 1.03 -1.20 -0.49", "Pd 0.02 0.01 1.47"], "nearest_slab_atoms_ang": ["H 0.08 -0.13 -1.96", "H -0.63 -2.16 -1.85", "O 0.87 2.56 -2.60", "O 1.76 -2.00 -2.63", "H -1.45 2.12 -1.84", "H -1.93 0.16 -2.84", "O -2.66 -0.47 -2.66", "H 2.51 -1.38 -2.69", "H 2.87 0.76 -1.83", "O 0.05 0.00 -2.94", "H 1.63 3.17 -2.57", "O -0.78 -2.48 -2.77", "H -3.96 1.27 -1.85", "O -1.68 2.20 -2.78", "Al 1.28 1.09 -3.64", "H -0.50 4.35 -1.84", "O 2.80 0.61 -2.78"]}}, "states_in_HSE06+D3(BJ)": {"flat": {"moment_of_the_cell_muB": 2.0, "highest_filled_and_lowest_empty_level_on_the_mesh_from_the_vacuum_eV": [-5.09, -3.55]}, "heaped": {"moment_of_the_cell_muB": 2.0, "highest_filled_and_lowest_empty_level_on_the_mesh_from_the_vacuum_eV": [-4.82, -2.87]}, "clean slab": {"band_edges_from_the_vacuum_on_a_3x3_mesh_through_Gamma_eV": [-6.32, -0.63]}}, "lone_adatom": {"binding_against_the_free_atom_eV": {"r²SCAN+rVV10": 1.38, "PBEsol": 1.33, "rev-vdW-DF2": 1.22, "HSE06+D3(BJ)": 1.1}, "in_r²SCAN+rVV10": {"each_atom's_nearest_in_the_slab_ang": ["O 2.10, H 2.29, H 2.34"], "heights_over_the_clean_slab's_highest_atom_but_H_ang": [2.05], "largest_move_of_a_slab_atom_but_H_ang": 0.06, "bader_charge_e": -0.04, "atoms'_Hirshfeld_moments_muB": [0.0], "moment_of_the_cell_muB": 0.0, "highest_filled_and_lowest_empty_level_on_the_mesh_from_the_vacuum_eV": [-4.02, -2.22]}}, "free_atom's_unpaired_electrons": {"r²SCAN+rVV10": 0.0, "PBEsol": 0.0, "rev-vdW-DF2": 0.0, "HSE06+D3(BJ)": 0.0}, "bulk_metal_cohesive_energy_eV": {"r²SCAN+rVV10": 4.44, "PBEsol": 4.44, "rev-vdW-DF2": 4.02}, "clean_slab_in_r²SCAN+rVV10": {"band_edges_from_the_vacuum_on_a_3x3_mesh_through_Gamma_eV": [-5.57, -0.57]}, "other_runs": "Those of the lone adatom, the clean slab and the other references are in this pair's record of two atoms, and each smaller cluster's in its own.", "notes_on_the_results": {"doubts": ["Under the flat cluster, a slab atom over 4.5 Å away moved by 1.1 Å, so its energy may include a change of the surface itself.", "With 4 Pd, a flat structure that was about 1.0 eV lower on the rough settings didn't keep that form as it was relaxed further. So the flat one that is left lies high, and the energies that would rest on it are left out.", "The program questioned the state or energy of the lone adatom in HSE06+D3(BJ) (dispersion_reference_change)."]}, "run_times": ["relaxations with a learned potential, and not DFT, 4 runs (158 atoms): 2 to 27 s each on one shared H100.", "search for a cluster's structures on the learned potential PET-MAD-S v1.6.0 (158 atoms): 773 s on 8 vCPUs (Intel Xeon).", "search for a cluster's structures on the learned potential PET-OMat-S v1.0.0 (158 atoms): 1,549 s on 8 vCPUs (AMD EPYC).", "r²SCAN+rVV10 points of a first look at a cluster (first steps chosen on PET-MAD-S v1.6.0, corrected to them), in the DFT code, 3 runs (158 atoms): 97 to 296 s each on 8 vCPUs (AMD EPYC, AMD EPYC 9755).", "r²SCAN+rVV10 points of a first look at a cluster (first steps chosen on PET-OMat-S v1.0.0, corrected to them), in the DFT code, 9 runs (158 atoms): 163 to 493 s each on 8 vCPUs (AMD EPYC 9755, Intel Xeon).", "r²SCAN+rVV10 points of a first look at a cluster, in the DFT code, 6 runs (158 atoms): 166 to 378 s each on 8 vCPUs (AMD EPYC 9755, Intel Xeon).", "r²SCAN+rVV10 points that relax a cluster (first steps chosen on PET-OMat-S v1.0.0, corrected to them), in the DFT code, 7 runs (158 atoms): 561 to 3,450 s each on 8 vCPUs (AMD EPYC 9755, Intel Xeon).", "r²SCAN+rVV10 points that relax a cluster (first steps chosen on PET-MAD-S v1.6.0, corrected to them), in the DFT code, 2 runs (158 atoms): 115 to 125 s each on 8 vCPUs (AMD EPYC 9755, Intel Xeon).", "r²SCAN+rVV10 points that relax a cluster, in the DFT code, 2 runs (158 atoms): 194 to 291 s each on 8 vCPUs (AMD EPYC, AMD EPYC 9755).", "r²SCAN+rVV10 points that relax a cluster, with the search for lower states (first steps chosen on PET-MAD-S v1.6.0, corrected to them), in the DFT code, 2 runs (158 atoms): 1,352 to 2,233 s each on 16 vCPUs (Intel Xeon).", "r²SCAN+rVV10 points that relax a cluster, with the search for lower states (first steps chosen on PET-OMat-S v1.0.0, corrected to them), in the DFT code (158 atoms): 2,064 s on 16 vCPUs (Intel Xeon).", "PBEsol points that relax a cluster, with the search for lower states (first steps chosen on PET-OMat-S v1.0.0, corrected to them), in the DFT code (158 atoms): 819 s on 16 vCPUs (AMD EPYC).", "PBEsol points that relax a cluster, with the search for lower states, in the DFT code (158 atoms): 2,419 s on 16 vCPUs (Intel Xeon).", "rev-vdW-DF2 points that relax a cluster, with the search for lower states (first steps chosen on PET-OMat-S v1.0.0, corrected to them), in the DFT code (158 atoms): 2,524 s on 16 vCPUs (Intel Xeon).", "HSE06+D3(BJ) single point of a cluster on its slab, with the search for lower states, in the DFT code, 2 runs (158 atoms): 119 to 128 s each on one H100.", "r²SCAN+rVV10 single points of a cluster lifted off its slab, with the search for lower states, in the DFT code, 2 runs (4 atoms): 85 to 334 s each on 8 vCPUs (AMD EPYC, Intel Xeon).", "PBEsol points that relax a cluster, with the search for lower states (first steps chosen on PET-MAD-S v1.6.0, corrected to them), in the DFT code (158 atoms): 1,206 s on 16 vCPUs (Intel Xeon).", "rev-vdW-DF2 points that relax a cluster, with the search for lower states (first steps chosen on PET-MAD-S v1.6.0, corrected to them), in the DFT code (158 atoms): 3,178 s on 16 vCPUs (Intel Xeon)."]}